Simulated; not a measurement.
{"formula": "K5PoO6", "space_group": "C2/m", "property": "band gap", "method": {"name": "HSE06, without phonons or spin–orbit coupling", "program": "dft", "known_error": "We have no test on such magnets, and in our tests on 44 magnetic insulators of 3d metals HSE06 missed the measured gap by 0.7 eV on average."}, "notes": ["The least direct gap is taken within one spin.", "Spin–orbit coupling, which is left out, may narrow or close this gap.", "In our tests on 27 insulators with polonium, it took 0.7 eV off the gap in the median, and up to 1.5.", "HSE06 with spin–orbit coupling isn't set up here for magnets.", "Coordinates of k are in the reciprocal axes of the conventional cell.", "The remaining notes are on the crystal's structure and ground state.", "Nearly all the compounds of Po from which the hull is built are copies of like elements' compounds, so a missing competing phase is likelier than usual.", "Without a U, r²SCAN can turn an insulating oxide or halide with moments into a metal.", "r²SCAN can give a metal moments that are too large, or that the real one lacks, and can choose the wrong order."], "caution": "The crystal's structure or ground state is in some doubt; see the notes after the results.", "values": {"band_gap_eV": 0.57, "gap_type": "indirect, but nearly direct", "valence_top_at": "zone-boundary point k = (0, 1, 0)", "conduction_bottom_at": "Γ", "least_direct_gap_eV": 0.58, "least_direct_gap_at": "zone-boundary point k = (0, 1, 0)", "band_gap_with_spin_orbit_eV": null, "sizes_of_the_largest_moments_within_atomic_spheres_μB": {"O": 0.29}}, "structure": {"cell": {"a": 6.556, "b": 11.172, "c": 6.371, "beta": 110.97}, "sites": [["K", "2a", 0, 0, 0], ["K", "4g", 0, 0.3263, 0], ["K", "4h", 0, 0.1662, 0.5], ["Po", "2d", 0, 0.5, 0.5], ["O", "4i", 0.312, 0, 0.6997], ["O", "8j", 0.1974, 0.3692, 0.7035]], "relaxed_in": "r²SCAN", "starting_structure": "a guess, made by putting other elements into another crystal's structure, with its cell estimated from like compounds, by learned potentials and a fit to DFT's volumes"}, "ground_state": {"method": "r²SCAN", "program": "dft", "energy_above_hull_meV_per_atom": 58, "band_gap_eV": 0.0, "band_gap_with_spin_orbit_eV": 0.0, "magnetic_order": "ferromagnetic", "kind_of_order_is_decided_in_this_method": false}, "notes_on_the_results": {"notes": ["Both edges belong to the minority spin.", "The structure was relaxed as a metal's, since r²SCAN leaves it no gap.", "The remaining notes are on the crystal's structure and ground state.", "The magnetic order is undecided, since the lowest states are too close to rank with confidence.", "The ground state's Fermi level lies about 0.1 eV below a gap of about 1.7 eV, with 1 hole between them for every 12 atoms."]}, "run_times": {"this_property": ["HSE06 single point with band energies, 2 runs (12 atoms, 80 k-points, spin-polarised): 1.9 min (bands at 11 k-points) and 2.1 min (bands at 9 k-points) on 16 vCPUs (Intel Xeon)."]}}